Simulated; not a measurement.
{"series": "Paramagnetic pairs with C on a site of O in β-Ga₂O₃, at the charge -1", "what_changes": "its partner (a small v is a vacancy)", "about": "These values are gathered from the members' own records, and the series may have further members that aren't given here. A pair of members is compared in the methods that have both. The methods disagree on it if two put it in opposite orders, each by more than any stated margin, and it's otherwise too close to tell if one is within that margin. Signs are counted likewise. A percentage is null where the mean size is within the margin. Agreement between methods doesn't show that they're right.", "quantities": [{"quantity": "the principal hyperfine coupling of ⁶⁹Ga, for the shell and along the axis where it's largest in HSE06, in MHz", "methods_and_checks": ["These are calculated by DFT in VASP, in HSE06, a dielectric-dependent PBE0, r²SCAN and PBEsol, all at HSE06's static structure, with no spin–orbit coupling. Even in the hybrids, a small isotropic part can be off by tens of per cent or more for that reason, as each record's tests on radicals show. Each cell has one k-point. For the same spin density a coupling goes as 1/S. Against measured couplings, HSE06's median error in size was 7% for nuclei other than transition-metal guests' own, which passed our check, and 39% for those, which missed it: d³ and d⁵ ions were too small, and the d⁷ and d⁸ ions of Co, Ni and Cu too large."], "members": [{"member": "C_O, S = 1/2", "note": "on site 3 of O's 3 kinds (3 Ga at a mean 1.87 Å in the crystal) and site 3 of O's 3 kinds (3 Ga at a mean 1.87 Å in the crystal)", "HSE06": 591.0, "DD-PBE0": 591.0, "r²SCAN": 590.0, "PBEsol": 575.0}, {"member": "Fe_Ga, S = 2", "note": "on site 2 of Ga's 2 kinds (6 O at a mean 2.00 Å in the crystal) and site 3 of O's 3 kinds (3 Ga at a mean 1.87 Å in the crystal); has opposed spins", "HSE06": 88.7}, {"member": "v_O, S = 1/2", "note": "on site 1 of O's 3 kinds (3 Ga at a mean 1.91 Å in the crystal) and site 2 of O's 3 kinds (4 Ga at a mean 2.01 Å in the crystal); never the lowest charge", "HSE06": 3366.0, "DD-PBE0": 3384.0, "r²SCAN": 3366.0, "PBEsol": 3058.0}]}, {"quantity": "the principal hyperfine coupling of ¹⁷O, for the shell and along the axis where it's largest in HSE06, in MHz", "methods_and_checks": ["These are calculated by DFT in VASP, in HSE06, a dielectric-dependent PBE0, r²SCAN and PBEsol, all at HSE06's static structure, with no spin–orbit coupling. Even in the hybrids, a small isotropic part can be off by tens of per cent or more for that reason, as each record's tests on radicals show. Each cell has one k-point. For the same spin density a coupling goes as 1/S. Against measured couplings, HSE06's median error in size was 7% for nuclei other than transition-metal guests' own, which passed our check, and 39% for those, which missed it: d³ and d⁵ ions were too small, and the d⁷ and d⁸ ions of Co, Ni and Cu too large."], "members": [{"member": "C_O, S = 1/2", "note": "on site 3 of O's 3 kinds (3 Ga at a mean 1.87 Å in the crystal) and site 3 of O's 3 kinds (3 Ga at a mean 1.87 Å in the crystal)", "HSE06": -19.1, "DD-PBE0": -19.2, "r²SCAN": -20.7, "PBEsol": -19.1}, {"member": "Fe_Ga, S = 2", "note": "on site 2 of Ga's 2 kinds (6 O at a mean 2.00 Å in the crystal) and site 3 of O's 3 kinds (3 Ga at a mean 1.87 Å in the crystal); has opposed spins", "HSE06": -21.4}, {"member": "v_O, S = 1/2", "note": "on site 1 of O's 3 kinds (3 Ga at a mean 1.91 Å in the crystal) and site 2 of O's 3 kinds (4 Ga at a mean 2.01 Å in the crystal); never the lowest charge", "HSE06": -77.6, "DD-PBE0": -78.0, "r²SCAN": -78.7, "PBEsol": -73.8}]}]}